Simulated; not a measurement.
{"what": "One Ar atom of 25 eV hits Si(111), with one H on each top Si atom, after 5.2 exchanges per nm² of H for Cl, along the normal, as an ion from a plasma would", "aimed_at": "point 1 of an evenly scattered sequence", "series": "Other records change one of the energy, the projectile, the angle, the aim and the surface.", "method": "Born–Oppenheimer dynamics on r²SCAN forces from plane-wave PAW DFT in VASP, at a cutoff of 400 eV, with the PAW files Si_GW, H_GW, Cl_h and Ar_GW, one k-point off Γ, Gaussian smearing of 0.08 eV and no dipole correction. Our script moved the atoms by velocity Verlet, with a varying time step. The slab was relaxed in r²SCAN, to forces of 0.03 eV/Å, and starts at rest, with no thermal or zero-point motion. The Ar arrives as a neutral atom with 25 eV far from the surface, and stands for an ion that has been neutralised on its way in. The atoms at the slab's back are on weak springs, with friction and a mass of at least 16 daltons, so that they take up the shock as a deep solid would. Atoms over 4.3 Å to the side of the first contact have a weaker friction, which takes up what would have spread sideways, unless the projectile has touched them or they're off their sites. Spin-polarised states are tried as atoms come loose. They're also tried every 70 steps while a bond is broken. If a trial's state is lower, and the atom or group that gains the moment is loose, that gets the difference back as motion, having been pulled back by too high a state. Otherwise the difference is lost. Whatever comes clear of the slab is taken out of the cell, and its energy is corrected for the rest of its way by calculating it and the slab apart. The run ends 60 fs after the last atom had 1 eV or was on its way out, or at a limit of time or steps. It goes on for up to 510 fs after the hardest collision while a halogen, or a projectile heavier than He, is driven in and most of the energy is potential, since it may then rebound. If a bond has changed, an atom other than H is over 2 Å from its place, or the slab has gained or lost an atom, it's then relaxed with its back held, which is a sudden quench. Any fall to another spin state that VASP made by itself, between trials, counts in the total's error.", "surface": "The slab was cut from the bulk crystal, with 3 bilayers and an H-capped back. The lowest bilayer and its H are held. The modified layer is the lowest of 8,326 structures that a search on learned potentials tried, of which r²SCAN+rVV10 in our DFT code relaxed and ranked the best. It needn't be the form that a plasma leaves. For this impact it was thickened by 3.1 Å of its crystal. The cell is Si₇₂Cl₆H₁₂, over 115 Å², and 13.7 Å thick. Here only 27 atoms count as its back, and the rest are free. Before the impact, as judged by distance, 6 of the cell's 6 Cl atoms are already bonded to the host (as 6 SiCl).", "known_errors": "This is one trajectory, and no yield or mean. The first collision changes smoothly with the aim and the energy, but what leaves and what damage stays can change wholly with a shift of a few tenths of an Å, as a real surface's vibrations would bring. The surface is undamaged, where one under a plasma is soon disordered. The electrons stay in their ground state, so an ion's neutralisation energy and any heating of the electrons are left out. Along the part of its path that lies no more than 1 Å outside the slab, Lindhard and Scharff's formula puts the projectile's loss to them at 1.1 eV (5% of its energy), which is only a rough guide for so slow an atom. The usual cells' sizes and frictions were tested with the learned potential NEP89 and a ZBL repulsion, on 780 impacts of Ar at 25 to 75 eV on 13 surfaces, against cells of about 800 to 1,500 atoms, which for the amorphous ones were wider but no deeper. The projectile's fate was the same in 97%, and the energy that it kept differed by a mean 0.4% of the impact's. Where either cell lost an atom off its top, both lost as many in about 70%. The counts of broken bonds differed by 28% of their mean. This sort of impact hasn't been checked against measurements.", "depths": "Depths count down from the host's top, which is the highest atom of its own elements in the slab at rest, outside any loose molecule, and are negative above that. Bonds are judged by distance.", "first_atoms_near_the_line_of_flight_in_r²SCAN": [{"atom": "Cl", "depth_Å": -2.02, "off_the_line_by_Å": 1.16, "bonded_to": "1 Si", "its_shortest_bond_Å": 2.07, "Bader_charge_e": -0.74}, {"atom": "Si", "depth_Å": 0.05, "off_the_line_by_Å": 1.16, "bonded_to": "3 Si and 1 Cl", "its_shortest_bond_Å": 2.07, "Bader_charge_e": 0.72}, {"atom": "Si", "depth_Å": 0.8, "off_the_line_by_Å": 1.07, "bonded_to": "4 Si", "its_shortest_bond_Å": 2.35}, {"atom": "Si", "depth_Å": 3.15, "off_the_line_by_Å": 1.06, "bonded_to": "4 Si", "its_shortest_bond_Å": 2.35}], "outcome_in_r²SCAN": "The Ar is reflected, and keeps 2.02 eV (8.1% of its energy). Knocked off the top: Cl. Once relaxed, the slab's remaining atoms are within 0.1 Å of their places, and no bond between them is broken or new.", "the_trajectory_in_r²SCAN": {"fs": 408, "steps": 202, "the_projectile's_greatest_depth_Å": -0.92, "its_closest_approaches_Å": {"Cl": 1.8, "H": 2.29, "Si": 2.07}, "falls_to_a_lower_electronic_state": ["0.24 eV at 185 fs, of which 0.24 went back into motion"], "what_came_clear": [{"what": "Cl", "through": "the top", "clear_after_fs": 223, "from_depths_Å": [-2.0], "kinetic_energy_far_away_eV": 1.22, "degrees_from_the_normal": 25, "cost_of_the_rest_of_its_way_when_taken_out_eV": 0.31}, {"what": "Ar", "through": "the top", "clear_after_fs": 296, "kinetic_energy_far_away_eV": 2.02, "degrees_from_the_normal": 27, "turned_by_degrees": 153, "cost_of_the_rest_of_its_way_when_taken_out_eV": 0.01}], "greatest_kinetic_energy_of_one_of_the_slab's_atoms_eV": {"Si": {"in_the_trajectory": 2.0, "from_a_head-on_collision_of_two_free_atoms": 24.24}, "Cl": {"in_the_trajectory": 8.05, "from_a_head-on_collision_of_two_free_atoms": 24.91}, "H": {"in_the_trajectory": 0.24, "from_a_head-on_collision_of_two_free_atoms": 2.4}}, "where_the_energy_is_at_the_end_eV": {"the_motion_of_all_that_left": 3.24, "the_motion_of_all_that_stayed": 5.13, "potential_energy": 9.46, "taken_up_by_friction": 7.06, "lost_in_changes_of_electronic_state": 0.0, "lost_by_the_total's_error": 0.11}, "some_steps": {"columns": ["fs", "the projectile's depth, Å", "its kinetic energy, eV", "its nearest atom, Å", "the slab's kinetic energy, eV", "the potential energy, eV"], "rows": [[1.2, -5.49, 25.01, "Cl 3.66", 0.0, -0.01], [7.1, -4.84, 24.94, "Cl 3.05", 0.0, 0.06], [13.0, -4.2, 24.16, "Cl 2.47", 0.01, 0.82], [19.0, -3.57, 20.35, "Cl 1.99", 0.3, 4.32], [24.1, -3.11, 14.73, "Cl 1.80", 2.19, 8.06], [26.8, -2.9, 12.75, "Cl 1.83", 4.27, 7.94], [34.8, -2.39, 12.17, "Cl 2.35", 8.84, 3.9], [43.3, -1.92, 11.12, "H 2.36", 10.26, 3.52], [79.4, -0.93, 4.24, "Si 2.25", 7.46, 13.1], [141.0, -1.91, 1.18, "H 2.68", 10.03, 12.63], [231.5, -4.12, 1.93, "H 2.94", 5.93, 12.28], [293.9, -5.85, 2.03, "Cl 4.07", 6.2, 10.78], [335.7, null, null, null, 6.68, 9.47], [376.0, null, null, null, 5.93, 9.35]]}}, "the_hardest_collision": {"about": "The step with the greatest force on the projectile, before anything had left. Its potential energy counts from the slab at rest and the projectile far away, and is a single point in each method on r²SCAN's structures. ", "fs": 24.1, "depth_Å": -3.11, "nearest_atom": "Cl", "distance_Å": 1.8, "r²SCAN_force_eV_per_Å": 21.8, "the_projectile's_kinetic_energy_eV": 14.73, "potential_energy_eV": {"r²SCAN": 8.06, "r²SCAN+rVV10": 7.94, "PBEsol": 7.45, "RPBE": 8.21}, "the_methods'_spread": "0.76 eV, which is 3% of the impact's energy"}, "afterwards": {"about": "The slab was relaxed in r²SCAN to forces of 0.03 eV/Å, which can leave a few tenths of an eV of strain. The lasting energy is that of this slab, and of each atom or group that was taken out, relaxed and at rest, over the untouched slab's and the free projectile's. The other methods' are single points on r²SCAN's structures. One k-point couples the damage to its periodic images, so each method's value includes +0.00 eV, by which a shifted 2×2 mesh changes r²SCAN's on the same structures.", "lasting_energy_eV (negative is downhill)": {"r²SCAN": 4.1, "r²SCAN+rVV10": 4.23, "PBEsol": 4.33, "RPBE": 3.73}, "methods_on_its_sign": "they agree", "starting_places_with_no_like_atom_within_1_Å": "1 Cl", "net_moment_before_and_after_μB": [0.0, 1.0]}, "tests": [{"test": "The whole impact again in PBEsol, on the slab relaxed in that at the same lattice", "outcome": "The Ar is reflected, and keeps 1.95 eV (7.8% of its energy). Nothing else leaves within 379 fs. Once relaxed, atoms of the slab that have moved by over 1 Å: 2 Cl (the deepest began 2.0 Å above the host's top), of which 1 took a like atom's place. The furthest move is 5.43 Å. Bonds between its remaining atoms that are broken: 2 Si–Cl. New ones: 2 Si–Cl (2.09 to 2.18 Å).", "the_projectile's_greatest_depth_Å": -0.84, "the_fastest_recoil_eV": 8.13}, {"test": "The whole impact again in RPBE, on the slab relaxed in that at the same lattice", "outcome": "The Ar is reflected, and keeps 2.29 eV (9.2% of its energy). Knocked off the top: HCl. Once relaxed, atoms of the slab that have moved by over 1 Å: 1 Cl (it began 2.1 Å above the host's top), of which 1 took a like atom's place. The furthest move is 3.80 Å. Bonds between its remaining atoms that are broken: 1 Si–Cl. New ones: 1 Si–Cl (2.10 Å).", "the_projectile's_greatest_depth_Å": -0.94, "the_fastest_recoil_eV": 8.02}], "starting_structure": {"about": "36 atoms at and beneath the first contact, relaxed in r²SCAN. All places are in Cartesian Å, with x and y from the aim, and z from the host's top. The line of flight crosses x = y = 0 at z = 4.02.", "cell": [[-5.766, 9.986, 0.0], [-5.766, -9.986, 0.0], [0.0, 0.0, 27.7]], "r²SCAN_gap_on_these_k-points_eV": 1.69, "atoms": ["Cl 0.99 -0.60 2.02", "Cl -2.85 -0.60 2.02", "Cl 2.91 2.73 2.02", "Cl 2.91 -3.93 2.02", "Cl -4.77 2.73 2.02", "H -0.93 2.73 1.49", "H -0.93 -3.93 1.49", "H 4.84 -0.60 1.49", "Si -0.93 2.73 0.00", "Si -0.93 -3.93 0.00", "Si 4.84 -0.60 0.00", "Si 0.99 -0.60 -0.05", "Si -2.85 -0.60 -0.05", "Si 2.91 2.73 -0.05", "Si 2.91 -3.93 -0.05", "Si -4.77 2.73 -0.05", "Si 0.99 6.06 -0.05", "Si -0.93 0.52 -0.80", "Si 2.92 0.50 -0.80", "Si 0.98 -2.82 -0.80", "Si 0.98 3.83 -0.80", "Si -2.84 -2.82 -0.80", "Si -2.84 3.83 -0.80", "Si -4.78 0.50 -0.80", "Si 4.84 -2.81 -0.80", "Si -0.93 0.51 -3.15", "Si 2.91 0.51 -3.15", "Si 0.99 -2.82 -3.15", "Si 0.99 3.84 -3.15", "Si -2.85 -2.82 -3.15", "Si -2.85 3.84 -3.15", "Si -4.77 0.51 -3.15", "Si 0.99 1.62 -3.94", "Si -0.93 -1.71 -3.94", "Si -2.85 1.62 -3.94", "Si 2.91 -1.71 -3.94"]}, "run_times": ["r²SCAN relaxation in VASP (90 atoms): 282 s on 32 vCPUs (AMD EPYC).", "single points of a free atom or molecule in VASP, in several spin states (r²SCAN), 2 runs (1 atoms): 28 to 32 s each on 16 vCPUs (AMD EPYC).", "a leg of a r²SCAN trajectory in VASP, 2 runs (91 atoms): 7,193 to 7,585 s each on 32 vCPUs (AMD EPYC).", "single points in VASP (r²SCAN, r²SCAN+rVV10, PBEsol, RPBE), 3 runs (89 to 91 atoms): 410 to 510 s each on 32 vCPUs (AMD EPYC).", "single points of a free atom or molecule in VASP, in several spin states (r²SCAN, r²SCAN+rVV10, PBEsol, RPBE), 2 runs (1 atoms): 54 to 68 s each on 16 vCPUs (AMD EPYC).", "r²SCAN relaxation in VASP, after an impact (89 atoms): 823 s on 32 vCPUs (AMD EPYC).", "single point in VASP (r²SCAN), 2 runs (89 to 90 atoms): 126 to 204 s each on 32 vCPUs (AMD EPYC, Intel Xeon).", "r²SCAN single point in VASP, with Bader's charges by critic2 (90 atoms): 120 s on 32 vCPUs (Intel Xeon).", "PBEsol relaxation in VASP (90 atoms): 105 s on 32 vCPUs (AMD EPYC).", "single points of a free atom or molecule in VASP, in several spin states (PBEsol) (1 atoms): 13 s on 16 vCPUs (AMD EPYC).", "a leg of a PBEsol trajectory in VASP (91 atoms): 4,175 s on 32 vCPUs (AMD EPYC).", "PBEsol relaxation in VASP, after an impact (90 atoms): 382 s on 32 vCPUs (AMD EPYC).", "RPBE relaxation in VASP (90 atoms): 289 s on 32 vCPUs (AMD EPYC).", "single points of a free atom or molecule in VASP, in several spin states (RPBE), 2 runs (1 to 2 atoms): 24 to 39 s each on 16 vCPUs (AMD EPYC).", "a leg of a RPBE trajectory in VASP, 2 runs (91 atoms): 371 to 7,230 s each on 32 vCPUs (AMD EPYC).", "RPBE relaxation in VASP, after an impact (88 atoms): 535 s on 32 vCPUs (AMD EPYC)."]}